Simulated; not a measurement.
{"material": "P6₃/mmc MgMoN₂(10-12) on Amm2 BaTiO₃(100)", "family": "junctions of semiconductors and insulators", "design": {"substrate": "BaTiO3 Amm2", "film": "MgMoN2", "fit": 1}, "method": "One abrupt interface between two stoichiometric slabs in vacuum, at 0 K, with the film strained to the substrate. Indices are on the axes of each space group's standard setting. Each crystal was relaxed beforehand in r²SCAN+rVV10 in VASP. The learned potential PET-MAD ranked its faces and endings, and with D3 chose the arrangement, and but for magnetic metals and some other magnets set the film's thinning and inner displacements and each slab's far face, which DFT holds as they are. r²SCAN+rVV10 in our DFT code (PAW, 480 eV, dipole correction) relaxed up to 6 Å on each side of the interface, and the same atoms of each slab alone, for up to three pairs of endings. The values are those of the pair with the highest work of separation less the cost of its two cuts, which is the potential's less what the bare slabs gain in DFT. Band edges are those of the unstrained bulk crystals in HSE06, plus any spin–orbit shift from r²SCAN in VASP, lined up by the atoms' potentials in each slab's middle, and followed to the interface along any field there.", "check_against_measurements": {"summary": "The valence offsets were compared with published measurements on 103 pairs, whatever face was measured, and the conduction offsets on 40, many of them derived from measured gaps. They were 0.91 and 0.93 eV off (root mean square). Half of the valence offsets were within 0.38 eV, but 19 missed by over 1 eV, and the worst by 3.9 eV. Sorted afterwards, those with a face that is said to be made neutral by a partly filled plane, or with a warning of a field, did no better than predicting no change, and those with a gap of over 6 eV were about 1.2 eV off. The work and the dipole are unchecked. About a fifth of the library was added after this comparison: most of its magnets, ordered alloys and semimetals, every crystal of over 24 atoms, and those with Pr, Nd or a noble gas.", "properties": {"valence offset": {"bar": "missed, with a mean error in a change of 0.92 eV, against a bar of 0.35 and 1.76 for predicting no change", "least_change_taken_as_resolved": "0.95 eV"}, "conduction offset": {"bar": "missed, with a mean error in a change of 0.70 eV, against a bar of 0.35 and 1.42 for predicting no change", "least_change_taken_as_resolved": "0.95 eV"}}}, "warnings": ["Nothing tests how far the two crystals would react in time, or whether this interface could be grown. Other faces, endings or oxygen contents can give very different values."], "caution": "Some of these results are doubtful; see the notes after them.", "substrate": {"formula": "BaTiO3", "space_group": "Amm2", "lattice_lengths_A": [3.972, 5.668, 5.683], "face": "(100)", "cells_in_the_ending": 1, "outer_planes_before_relaxing": "TiO₂, BaO at 2.0 Å", "on_the_relaxed_bare_face": "each element's outermost atom lies at a depth of 0.0 Å for O, 0.1 Å for Ti and 1.9 Å for Ba", "hse06_gap_eV": 3.52, "r2scan_rvv10_gap_without_spin_orbit_coupling_eV": 2.44, "spin_orbit_coupling_included": true, "bare_ionisation_energy_eV": 7.51, "bare_electron_affinity_eV": 4.0}, "film": {"formula": "MgMoN2", "space_group": "P6_3/mmc", "lattice_lengths_A": [2.906, 2.906, 10.504], "face": "(10-12)", "cells_in_the_ending": 1, "outer_planes_before_relaxing": "N, MoN at 1.1 Å, Mg₂N at 1.4 Å, Mo at 1.7 Å", "on_the_relaxed_bare_face": "each element's outermost atom lies at a depth of 0.0 Å for N, 1.0 Å for Mo and 1.1 Å for Mg", "note": "The lattice lengths are the unstrained crystal's, and the bare levels the strained film's.", "hse06_gap_eV": 1.28, "r2scan_rvv10_gap_without_spin_orbit_coupling_eV": 0.87, "spin_orbit_coupling_included": true, "bare_ionisation_energy_eV": 4.67, "bare_electron_affinity_eV": 3.39}, "fit": "2 cells of MgMoN₂(10-12) on 4 of BaTiO₃(100), with [1-210] along [010], in 64.4 Å² and 260 atoms; the film is strained by −2.4% and −2.5% in the plane and +1.4% along its normal", "values": {"valence_offset_eV": 3.12, "conduction_offset_eV": 0.88, "work_of_separation_J_per_m2": 1.7, "shortest_distance_across_A": 1.92, "interface_dipole_eV": 0.27, "alignment": "staggered (type II), with the lower conduction edge in BaTiO₃ and the higher valence edge in MgMoN₂"}, "standard_errors": {"valence_offset_eV": 0.2, "conduction_offset_eV": 0.2, "interface_dipole_eV": 0.2}, "definitions": {"valence_offset_eV": "The film's valence edge less the substrate's.", "conduction_offset_eV": "The film's conduction edge less the substrate's.", "work_of_separation_J_per_m2": "The energy to part the interface into two relaxed slabs, with the film still strained.", "shortest_distance_across_A": "The shortest distance between an atom of the substrate and one of the film.", "interface_dipole_eV": "How far joining raises the film's levels against the substrate's, from where a common vacuum level puts them.", "standard_errors": "Rough allowances for tied endings, a field in a slab, charge in r²SCAN's bands or a semimetal's gap on the k-mesh. They aren't statistical, and leave out the method's own error."}, "search": ["the learned potential PET-MAD, with D3's dispersion, relaxed 32 placings of 2 pairs of endings, and has a work of separation of 1.71 J/m² for this one", "BaTiO₃ ends, before relaxing and in one cell of its face, in TiO₂, BaO at 2.0 Å", "MgMoN₂ ends, before relaxing and in one cell of its face, in N, MoN at 1.1 Å, Mg₂N at 1.4 Å, Mo at 1.7 Å"], "other_endings": ["in the same DFT with BaTiO₃ ending in BaO, TiO₂ at 2.0 Å, which ranks 1.19 J/m² behind: valence offset +0.41 eV, conduction offset −1.83 eV, dipole +1.16 eV and work of separation 0.51 J/m², with a bare ionisation energy of 3.91 eV for BaTiO₃ and N–Ba nearest across (its joined cell's furthest atom, of Mg, moved 0.31 Å; less sure, for a field in a slab, next to no gap in the joined cell and states deep in a bare slab's gap)"], "bonding": "shortest distance across 1.92 Å (N–Ti, the film's atom first); contacts within 1.17 times their covalent radii and 0.7 Å of both atoms' shortest: N–Ti 6.2 per nm² at 1.92–2.21 Å, Mo–O 6.2 per nm² at 2.01–2.22 Å, Mg–O 3.1 per nm² at 2.03–2.04 Å, Mg–Ti 1.6 per nm² at 3.04 Å", "structure": {"cell_A": [[-4.003, 4.013, 0.0], [-8.048, -8.027, 0.0], [0.0, 0.0, 56.0]], "symbols": "Ba O Ti O O Ba O Ti O O Ba O Ti O O Ba O Ti O O Ba O Ti O O Ba O Ti O O Ba O Ti O O Ba O Ti O O Ba O Ti O O Ba O Ti O O Ba O Ti O O Ba O Ti O O Ba O Ti O O Ba O Ti O O Ba O Ti O O Ba O Ti O O Ba O Ti O O Ba O Ti O O Ba O Ti O O Ba O Ti O O N Mo N Mg Mg N Mo N N Mo N Mg Mg N Mo N N Mo N Mg Mg N Mo N N Mo N Mg Mg N Mo N N Mo N Mg Mg N Mo N N Mo N Mg Mg N Mo N N Mo N Mg Mg N Mo N N Mo N Mg Mg N Mo N N Mo N Mg Mg N Mo N N Mo N Mg Mg N Mo N N Mo N Mg Mg N Mo N N Mo N Mg Mg N Mo N N Mo N Mg Mg N Mo N N Mo N Mg Mg N Mo N N Mo N Mg Mg N Mo N N Mo N Mg Mg N Mo N N Mo N Mg Mg N Mo N N Mo N Mg Mg N Mo N N Mo N Mg Mg N Mo N N Mo N Mg Mg N Mo N", "substrate_atoms": 100, "positions_from_the_learned_potential_A": [[-8.03, -4.02, 6.92], [-5.97, -1.95, 6.87], [-6.05, -2.04, 8.76], [-5.99, -3.95, 8.77], [-7.97, -1.97, 8.77], [-8.03, -4.01, 10.81], [-5.97, -1.95, 10.8], [-6.07, -2.05, 12.77], [-5.98, -3.93, 12.77], [-7.95, -1.96, 12.77], [-8.03, -4.01, 14.76], [-5.97, -1.95, 14.76], [-6.07, -2.05, 16.74], [-5.98, -3.93, 16.74], [-7.95, -1.96, 16.74], [-8.03, -4.01, 18.73], [-5.97, -1.95, 18.73], [-6.06, -2.05, 20.66], [-5.98, -3.89, 20.75], [-7.9, -1.96, 20.75], [-8.13, -4.1, 22.73], [-5.71, -1.7, 22.65], [-6.11, -2.08, 24.41], [-5.9, -3.85, 24.06], [-7.87, -1.88, 24.06], [-8.02, -0.0, 6.92], [-1.96, -1.95, 6.87], [-6.04, 1.97, 8.76], [-5.98, 0.07, 8.77], [-3.95, -1.97, 8.77], [-8.02, 0.0, 10.81], [-1.96, -1.95, 10.8], [-6.06, 1.97, 12.77], [-5.97, 0.08, 12.77], [-3.94, -1.96, 12.77], [-4.02, -4.01, 14.76], [-5.96, 2.06, 14.76], [-6.06, 1.97, 16.74], [-5.97, 0.08, 16.74], [-3.94, -1.96, 16.74], [-4.02, -4.01, 18.73], [-5.96, 2.06, 18.73], [-6.03, 1.99, 20.59], [-5.93, 0.15, 20.67], [-3.87, -1.91, 20.67], [-7.93, 0.09, 22.54], [-2.1, -2.06, 23.09], [-6.0, 1.77, 24.95], [-6.07, -0.06, 25.2], [-4.17, -2.16, 25.46], [-4.01, -0.0, 6.92], [-9.99, -5.96, 6.87], [-2.03, 1.97, 8.76], [-1.97, 0.07, 8.77], [-3.94, 2.05, 8.77], [-4.01, 0.0, 10.81], [-9.99, -5.96, 10.8], [-2.04, 1.97, 12.77], [-1.96, 0.08, 12.77], [-3.93, 2.06, 12.77], [-4.01, 0.01, 14.76], [-9.99, -5.97, 14.76], [-2.04, 1.97, 16.74], [-1.96, 0.08, 16.74], [-3.93, 2.06, 16.74], [-4.01, 0.01, 18.73], [-9.99, -5.97, 18.73], [-2.04, 1.97, 20.66], [-1.95, 0.08, 20.78], [-3.93, 2.06, 20.78], [-3.9, 0.07, 22.81], [-10.06, -6.01, 22.84], [-1.96, 1.96, 24.75], [-2.11, 0.09, 24.93], [-4.12, 1.98, 24.96], [-12.05, -4.02, 6.92], [-5.98, -5.96, 6.87], [-10.07, -2.04, 8.76], [-10.0, -3.95, 8.77], [-7.98, -5.98, 8.77], [-12.04, -4.01, 10.81], [-5.98, -5.96, 10.8], [-10.08, -2.05, 12.77], [-10.0, -3.93, 12.77], [-7.96, -5.97, 12.77], [-12.05, -4.01, 14.76], [-9.98, -1.95, 14.76], [-10.08, -2.05, 16.74], [-10.0, -3.93, 16.74], [-7.96, -5.97, 16.74], [-12.05, -4.01, 18.73], [-9.98, -1.95, 18.73], [-6.13, -6.11, 20.79], [-10.02, -3.99, 20.7], [-8.02, -6.0, 20.7], [-4.03, 3.96, 22.92], [-6.11, -6.09, 22.63], [-5.84, -5.82, 24.75], [-10.15, -4.05, 24.82], [-8.1, -6.07, 24.8], [-2.87, -2.83, 49.13], [-1.86, -1.82, 48.12], [-3.78, 2.26, 48.13], [-7.73, -7.69, 47.96], [-6.69, -0.63, 48.04], [-9.62, -3.56, 47.76], [-5.63, -5.6, 47.32], [-5.35, 0.7, 46.78], [-4.26, -4.22, 46.55], [-4.01, 2.03, 45.86], [-8.01, -7.96, 45.72], [-9.96, -3.9, 45.54], [-2.94, -2.9, 45.53], [-5.86, -5.82, 45.36], [-7.78, -1.73, 45.17], [-1.58, -1.55, 44.57], [-6.48, -0.43, 44.17], [-0.27, -0.24, 43.62], [-10.26, -4.19, 43.43], [-6.18, -6.13, 43.25], [-5.16, 0.89, 43.25], [-8.11, -2.05, 43.07], [-4.04, -4.0, 42.86], [-3.84, 2.21, 42.3], [-2.73, -2.68, 41.88], [-10.57, -4.5, 41.33], [-6.5, -6.45, 41.12], [-8.43, -2.37, 40.94], [-1.41, -1.37, 40.94], [-4.35, -4.31, 40.76], [-6.29, -0.24, 40.56], [-0.08, -0.05, 40.0], [-4.98, 1.08, 39.58], [-6.82, -6.77, 39.03], [-8.75, -2.69, 38.82], [-4.68, -4.63, 38.64], [-3.66, 2.39, 38.64], [-6.6, -0.55, 38.46], [-2.54, -2.5, 38.26], [-10.38, -4.32, 37.7], [-1.23, -1.18, 37.28], [-9.07, -3.01, 36.72], [-5.0, -4.95, 36.52], [-6.93, -0.87, 36.34], [-7.95, -7.9, 36.34], [-2.85, -2.81, 36.16], [-4.79, 1.26, 35.96], [-6.63, -6.58, 35.4], [-1.48, 0.57, 34.98], [-5.31, -5.27, 34.42], [-7.25, -1.19, 34.22], [-3.17, -3.13, 34.04], [-10.2, -4.14, 34.04], [-3.1, -1.06, 33.86], [-1.04, -1.0, 33.65], [-8.88, -2.82, 33.1], [-7.77, -7.71, 32.68], [-5.56, -3.51, 32.12], [-3.5, -3.45, 31.92], [-5.42, 0.62, 31.74], [-6.45, -6.4, 31.74], [-1.35, -1.32, 31.57], [-3.3, 2.75, 31.37], [-5.12, -5.07, 30.8], [-8.04, -5.97, 30.42], [-3.79, -3.74, 29.81], [-5.74, 0.32, 29.63], [-1.68, -1.63, 29.38], [-8.7, -2.64, 29.48], [-1.61, 0.43, 29.29], [-7.61, -7.55, 29.12], [-7.34, -1.3, 28.51], [-6.31, -6.25, 28.23], [-4.09, -1.98, 27.42], [-2.02, -1.98, 27.16], [-3.94, 2.11, 26.98], [-4.91, -4.88, 27.25], [-7.9, -7.84, 27.1], [-9.87, -3.75, 26.87], [-6.53, -4.59, 26.12], [-4.87, -0.83, 49.13], [-3.86, 0.19, 48.12], [-1.78, 0.26, 48.13], [-9.74, -5.68, 47.96], [-4.69, -2.64, 48.04], [-7.62, -5.57, 47.76], [-7.64, -3.59, 47.32], [-3.35, -1.31, 46.78], [-6.26, -2.22, 46.55], [-2.01, 0.02, 45.86], [-10.01, -5.95, 45.72], [-7.96, -5.91, 45.54], [-4.94, -0.89, 45.53], [-7.86, -3.81, 45.36], [-5.78, -3.74, 45.17], [-3.58, 0.46, 44.57], [-4.48, -2.43, 44.17], [-2.27, 1.77, 43.62], [-8.26, -6.2, 43.43], [-8.18, -4.13, 43.25], [-3.16, -1.12, 43.25], [-6.11, -4.06, 43.07], [-6.04, -1.99, 42.86], [-1.83, 0.2, 42.3], [-4.73, -0.68, 41.88], [-8.57, -6.51, 41.33], [-8.51, -4.44, 41.12], [-6.43, -4.38, 40.94], [-3.41, 0.64, 40.94], [-6.36, -2.31, 40.76], [-4.29, -2.25, 40.56], [-2.08, 1.95, 40.0], [-2.98, -0.93, 39.58], [-8.82, -4.76, 39.03], [-6.75, -4.7, 38.82], [-6.68, -2.63, 38.64], [-1.65, 0.38, 38.64], [-4.6, -2.56, 38.46], [-4.54, -0.49, 38.26], [-8.38, -6.33, 37.7], [-3.23, 0.82, 37.28], [-7.06, -5.01, 36.72], [-7.0, -2.95, 36.52], [-4.93, -2.88, 36.34], [-9.95, -5.89, 36.34], [-4.85, -0.81, 36.16], [-2.79, -0.75, 35.96], [-8.63, -4.58, 35.4], [-3.48, 2.58, 34.98], [-7.31, -3.26, 34.42], [-5.25, -3.2, 34.22], [-5.17, -1.13, 34.04], [-8.2, -6.14, 34.04], [-5.1, 0.94, 33.86], [-3.04, 1.01, 33.65], [-6.88, -4.83, 33.1], [-9.77, -5.71, 32.68], [-7.56, -1.51, 32.12], [-5.5, -1.45, 31.92], [-3.42, -1.38, 31.74], [-8.45, -4.39, 31.74], [-3.36, 0.69, 31.58], [-1.3, 0.74, 31.37], [-7.12, -3.07, 30.81], [-10.03, -3.98, 30.42], [-5.79, -1.74, 29.82], [-3.74, -1.7, 29.62], [-3.67, 0.36, 29.44], [-6.7, -4.64, 29.47], [-3.62, 2.43, 29.29], [-9.62, -5.56, 29.09], [-5.35, -3.28, 28.47], [-8.31, -4.25, 28.17], [-6.01, 0.0, 27.58], [-4.03, 0.01, 27.38], [-1.95, 0.09, 26.95], [-7.0, -2.93, 27.18], [-9.9, -5.84, 26.94], [-7.81, -5.8, 26.87], [-8.65, -2.47, 26.12]], "relaxed_positions_A": [[-8.03, -4.02, 6.92], [-5.97, -1.95, 6.87], [-6.05, -2.04, 8.76], [-5.99, -3.95, 8.77], [-7.97, -1.97, 8.77], [-8.03, -4.01, 10.81], [-5.97, -1.95, 10.8], [-6.07, -2.05, 12.77], [-5.98, -3.93, 12.77], [-7.95, -1.96, 12.77], [-8.03, -4.01, 14.76], [-5.97, -1.95, 14.76], [-6.07, -2.05, 16.74], [-5.98, -3.93, 16.74], [-7.95, -1.96, 16.74], [-8.03, -4.01, 18.73], [-5.97, -1.95, 18.73], [-6.07, -2.04, 20.69], [-5.99, -3.89, 20.75], [-7.92, -1.96, 20.75], [-8.12, -4.1, 22.76], [-5.71, -1.68, 22.61], [-6.08, -2.05, 24.41], [-5.93, -3.81, 24.1], [-7.84, -1.87, 24.09], [-8.02, -0.0, 6.92], [-1.96, -1.95, 6.87], [-6.04, 1.97, 8.76], [-5.98, 0.07, 8.77], [-3.95, -1.97, 8.77], [-8.02, 0.0, 10.81], [-1.96, -1.95, 10.8], [-6.06, 1.97, 12.77], [-5.97, 0.08, 12.77], [-3.94, -1.96, 12.77], [-4.02, -4.01, 14.76], [-5.96, 2.06, 14.76], [-6.06, 1.97, 16.74], [-5.97, 0.08, 16.74], [-3.94, -1.96, 16.74], [-4.02, -4.01, 18.73], [-5.96, 2.06, 18.73], [-6.04, 1.98, 20.63], [-5.94, 0.14, 20.66], [-3.87, -1.92, 20.66], [-7.97, 0.08, 22.56], [-2.07, -2.1, 23.03], [-6.18, 1.97, 24.92], [-6.16, -0.11, 25.41], [-4.07, -2.1, 25.25], [-4.01, -0.0, 6.92], [-9.99, -5.96, 6.87], [-2.03, 1.97, 8.76], [-1.97, 0.07, 8.77], [-3.94, 2.05, 8.77], [-4.01, 0.0, 10.81], [-9.99, -5.96, 10.8], [-2.04, 1.97, 12.77], [-1.96, 0.08, 12.77], [-3.93, 2.06, 12.77], [-4.01, 0.01, 14.76], [-9.99, -5.97, 14.76], [-2.04, 1.97, 16.74], [-1.96, 0.08, 16.74], [-3.93, 2.06, 16.74], [-4.01, 0.01, 18.73], [-9.99, -5.97, 18.73], [-2.04, 1.97, 20.71], [-1.95, 0.07, 20.77], [-3.93, 2.06, 20.77], [-3.93, 0.09, 22.8], [-10.05, -6.05, 22.8], [-2.06, 2.0, 24.75], [-2.06, -0.13, 24.93], [-3.99, 1.88, 24.9], [-12.05, -4.02, 6.92], [-5.98, -5.96, 6.87], [-10.07, -2.04, 8.76], [-10.0, -3.95, 8.77], [-7.98, -5.98, 8.77], [-12.04, -4.01, 10.81], [-5.98, -5.96, 10.8], [-10.08, -2.05, 12.77], [-10.0, -3.93, 12.77], [-7.96, -5.97, 12.77], [-12.05, -4.01, 14.76], [-9.98, -1.95, 14.76], [-10.08, -2.05, 16.74], [-10.0, -3.93, 16.74], [-7.96, -5.97, 16.74], [-12.05, -4.01, 18.73], [-9.98, -1.95, 18.73], [-6.13, -6.12, 20.8], [-10.02, -3.99, 20.71], [-8.01, -5.99, 20.7], [-4.06, 3.96, 22.9], [-6.09, -6.08, 22.63], [-5.86, -5.89, 24.74], [-10.14, -4.11, 24.77], [-8.11, -6.15, 24.79], [-2.88, -2.93, 49.12], [-1.86, -1.92, 48.1], [-3.78, 2.17, 48.12], [-7.74, -7.78, 47.94], [-6.69, -0.73, 48.02], [-9.63, -3.66, 47.75], [-5.64, -5.69, 47.3], [-5.36, 0.6, 46.77], [-4.26, -4.32, 46.54], [-4.02, 1.93, 45.84], [-8.01, -8.05, 45.7], [-9.96, -4.0, 45.53], [-2.94, -3.0, 45.52], [-5.87, -5.92, 45.35], [-7.79, -1.83, 45.15], [-1.59, -1.65, 44.55], [-6.49, -0.52, 44.16], [-0.27, -0.34, 43.61], [-10.26, -4.29, 43.41], [-6.18, -6.23, 43.23], [-5.16, 0.79, 43.23], [-8.11, -2.15, 43.05], [-4.05, -4.1, 42.85], [-3.84, 2.11, 42.29], [-2.73, -2.78, 41.87], [-10.57, -4.6, 41.31], [-6.51, -6.55, 41.11], [-8.43, -2.47, 40.93], [-1.41, -1.47, 40.93], [-4.36, -4.41, 40.75], [-6.3, -0.34, 40.55], [-0.09, -0.15, 39.99], [-4.98, 0.98, 39.57], [-6.82, -6.86, 39.01], [-8.76, -2.79, 38.81], [-4.68, -4.73, 38.63], [-3.66, 2.29, 38.63], [-6.61, -0.65, 38.45], [-2.54, -2.6, 38.24], [-10.38, -4.42, 37.69], [-1.23, -1.28, 37.27], [-9.07, -3.1, 36.71], [-5.0, -5.05, 36.51], [-6.93, -0.97, 36.33], [-7.95, -7.99, 36.33], [-2.85, -2.91, 36.15], [-4.79, 1.16, 35.94], [-6.63, -6.68, 35.38], [-1.48, 0.47, 34.96], [-5.32, -5.36, 34.41], [-7.26, -1.29, 34.2], [-3.18, -3.23, 34.02], [-10.2, -4.24, 34.02], [-3.1, -1.16, 33.84], [-1.04, -1.1, 33.64], [-8.88, -2.92, 33.08], [-7.77, -7.81, 32.66], [-5.57, -3.61, 32.1], [-3.5, -3.55, 31.9], [-5.43, 0.53, 31.72], [-6.45, -6.5, 31.72], [-1.36, -1.42, 31.56], [-3.3, 2.65, 31.35], [-5.12, -5.17, 30.78], [-8.04, -6.06, 30.39], [-3.79, -3.85, 29.78], [-5.74, 0.23, 29.58], [-1.67, -1.74, 29.32], [-8.69, -2.74, 29.46], [-1.62, 0.33, 29.27], [-7.61, -7.65, 29.11], [-7.32, -1.39, 28.45], [-6.3, -6.34, 28.2], [-4.09, -2.02, 27.46], [-2.0, -2.05, 27.12], [-3.95, 2.02, 26.93], [-4.92, -4.98, 27.25], [-7.89, -7.92, 27.08], [-9.88, -3.82, 26.83], [-6.5, -4.69, 26.11], [-4.88, -0.92, 49.12], [-3.86, 0.09, 48.1], [-1.78, 0.16, 48.12], [-9.74, -5.78, 47.94], [-4.69, -2.74, 48.02], [-7.62, -5.67, 47.75], [-7.64, -3.69, 47.3], [-3.35, -1.41, 46.77], [-6.27, -2.31, 46.54], [-2.02, -0.07, 45.84], [-10.01, -6.05, 45.7], [-7.96, -6.0, 45.53], [-4.94, -0.99, 45.52], [-7.87, -3.91, 45.35], [-5.79, -3.84, 45.15], [-3.59, 0.36, 44.55], [-4.48, -2.53, 44.16], [-2.28, 1.67, 43.61], [-8.26, -6.29, 43.41], [-8.18, -4.22, 43.23], [-3.16, -1.21, 43.23], [-6.11, -4.16, 43.05], [-6.05, -2.09, 42.85], [-1.84, 0.1, 42.29], [-4.73, -0.77, 41.87], [-8.57, -6.61, 41.31], [-8.51, -4.54, 41.11], [-6.43, -4.48, 40.93], [-3.41, 0.54, 40.93], [-6.36, -2.4, 40.75], [-4.3, -2.34, 40.55], [-2.09, 1.85, 39.99], [-2.98, -1.03, 39.57], [-8.82, -4.86, 39.01], [-6.76, -4.8, 38.81], [-6.68, -2.72, 38.63], [-1.66, 0.29, 38.63], [-4.61, -2.66, 38.45], [-4.54, -0.59, 38.24], [-8.38, -6.43, 37.69], [-3.23, 0.72, 37.27], [-7.07, -5.11, 36.71], [-7.01, -3.04, 36.51], [-4.93, -2.98, 36.33], [-9.96, -5.99, 36.33], [-4.86, -0.91, 36.15], [-2.79, -0.84, 35.94], [-8.63, -4.67, 35.38], [-3.48, 2.48, 34.96], [-7.32, -3.36, 34.41], [-5.25, -3.3, 34.2], [-5.18, -1.23, 34.02], [-8.2, -6.24, 34.02], [-5.11, 0.85, 33.84], [-3.04, 0.91, 33.64], [-6.88, -4.93, 33.08], [-9.78, -5.8, 32.66], [-7.57, -1.6, 32.1], [-5.5, -1.54, 31.9], [-3.43, -1.48, 31.72], [-8.45, -4.49, 31.72], [-3.36, 0.59, 31.57], [-1.3, 0.65, 31.35], [-7.12, -3.16, 30.79], [-10.03, -4.07, 30.39], [-5.8, -1.84, 29.79], [-3.73, -1.79, 29.57], [-3.67, 0.29, 29.42], [-6.71, -4.73, 29.46], [-3.62, 2.34, 29.27], [-9.61, -5.64, 29.06], [-5.35, -3.37, 28.46], [-8.29, -4.33, 28.14], [-5.99, -0.14, 27.41], [-4.01, -0.06, 27.37], [-1.93, 0.02, 26.96], [-6.98, -3.04, 27.14], [-9.9, -5.92, 26.87], [-7.79, -5.92, 26.82], [-8.64, -2.56, 26.1]], "largest_force_eV_per_A": 0.105}, "notes_on_the_results": {"warnings": ["Alone, the slab of MgMoN₂ has states deep in its gap, as a face that isn't fully reconstructed does. Its bare levels, the dipole and the work may therefore be far from a real surface's, and so may the line-up where the crystals hardly bond.", "In r²SCAN's narrower gaps the two crystals' bands overlap, so charge that passes between them may make the offsets too small."]}, "run_times": ["structure search with the learned potential PET-MAD and D3 (260 atoms): 523 s on 16 vCPUs (AMD EPYC).", "r²SCAN+rVV10 potentials and edges of a bulk crystal in our DFT code, 2 runs (5 to 8 atoms): 4 to 17 s each on 16 vCPUs (AMD EPYC, Intel Xeon).", "HSE06 band edges of a bulk crystal in our DFT code, 2 runs (5 to 8 atoms): 5 to 19 s each on 16 vCPUs (AMD EPYC, Intel Xeon).", "r²SCAN+rVV10 relaxation of a slab in our DFT code, 5 runs (100 to 260 atoms): 101 to 3,809 s each on 16 vCPUs (AMD EPYC, Intel Xeon).", "r²SCAN+rVV10 single point of a slab in our DFT code, 5 runs (100 to 260 atoms): 40 to 1,335 s each on 16 vCPUs (AMD EPYC, Intel Xeon)."]}